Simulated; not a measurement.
{"formula": "Ca6AlN5", "space_group": "P6_3/mcm", "property": "Seebeck coefficient against doping and temperature", "of": {"carriers": "electrons"}, "method": {"name": "Boltzmann equation at a constant relaxation time, on HSE06's bands with spin–orbit coupling, as our own script fitted them to its levels and r²SCAN's", "program": "The DFT code and BoltzTraP2 26.3.1", "known_error": "In our tests on 16 doped crystals with gaps under 1 eV in r²SCAN, it missed 66 measured coefficients by 20 μV/K in the median, and nine in ten by under 70."}, "notes": ["BoltzTraP2 interpolated the bands from 60 k-points that symmetry leaves distinct, and misses further points near the edges by about 3 meV.", "Each mass is that of one parabolic band with as many electrons and the same conductivity or Seebeck coefficient.", "The values without an axis are for grains of all orientations side by side.", "While one sign of carrier conducts, the coefficient depends on how the relaxation time changes with energy, and not on its length. The second set of values has scattering in proportion to the density of states, which in doped crystals missed measurements by more, nearly always falling short, and sometimes had the wrong sign.", "The highest power factor is sought among the dopings of 10¹⁷ to 10²¹ per cm³ that give the coefficient the carriers' own sign, and leave the Fermi level within 0.5 eV of the gap.", "Doping only moves the Fermi level in the static crystal's bands, which is crude at 10²¹ per cm³. Phonon drag and polarons are left out, and whether the crystal can be so doped or so heated isn't calculated."], "caution": "Some of these results are doubtful; see the notes after them.", "structure": {"cell": {"a": 6.282, "c": 12.116}, "sites": [["Ca", "12k", 0.4132, 0, 0.1232], ["Al", "2a", 0, 0, 0.25], ["N", "4d", "1/3", "2/3", 0], ["N", "6g", 0.7118, 0, 0.25]], "relaxed_in": "r²SCAN", "starting_structure": "a guess, made by putting other elements into another crystal's structure, and relaxing or resizing it with learned potentials"}, "values": {"net_doping_per_cm3": [1e+18, 1e+19, 1e+20, 1e+21], "seebeck_coefficient_microvolt_per_K": {"300 K": [-370, -183, -55, null], "600 K": [-462, -268, -107, null], "900 K": [-519, -323, -147, null]}, "seebeck_coefficient_with_scattering_by_density_of_states_microvolt_per_K": {"300 K": [-319, -140, -29, null], "600 K": [-408, -216, -65, null], "900 K": [-461, -266, -97, null]}, "seebeck_coefficient_by_axis_microvolt_per_K": {"a": {"300 K": [-369, -182, -55, null], "600 K": [-460, -266, -103, null], "900 K": [-515, -319, -141, null]}, "c": {"300 K": [-372, -185, -56, null], "600 K": [-464, -270, -112, null], "900 K": [-524, -329, -155, null]}}, "conductivity_over_relaxation_time_1e18_per_ohm_m_s": {"300 K": [0.072, 0.71, 6.2, null], "600 K": [0.068, 0.67, 6.1, null], "900 K": [0.064, 0.63, 6.0, null]}, "conductivity_over_relaxation_time_by_axis_1e18_per_ohm_m_s": {"a": {"300 K": [0.064, 0.63, 5.5, null], "600 K": [0.06, 0.59, 5.4, null], "900 K": [0.056, 0.55, 5.1, null]}, "c": {"300 K": [0.087, 0.86, 7.6, null], "600 K": [0.083, 0.82, 7.7, null], "900 K": [0.08, 0.8, 7.6, null]}}, "undoped_seebeck_coefficient_microvolt_per_K": {"900 K": -716}, "undoped_seebeck_coefficient_with_scattering_by_density_of_states_microvolt_per_K": {"900 K": -824}, "undoped_seebeck_coefficient_by_axis_microvolt_per_K": {"a": {"900 K": -633}, "c": {"900 K": -844}}, "undoped_conductivity_over_relaxation_time_1e18_per_ohm_m_s": {"900 K": 0.00097}, "undoped_conductivity_over_relaxation_time_by_axis_1e18_per_ohm_m_s": {"a": {"900 K": 0.00088}, "c": {"900 K": 0.0011}}, "undoped_carriers_of_each_sign_per_cm3": {"900 K": 1.4e+16}, "fermi_level_above_the_conduction_band_bottom_eV": {"300 K": [-0.04, 0.03, 0.19, null], "600 K": [-0.15, -0.02, 0.17, null], "900 K": [-0.27, -0.09, 0.15, null]}, "conductivity_mass_in_electron_masses": {"300 K": [0.39, 0.4, 0.45, null], "600 K": [0.42, 0.42, 0.46, null], "900 K": [0.44, 0.44, 0.47, null]}, "seebeck_mass_in_electron_masses": {"300 K": [0.38, 0.38, 0.4, null], "600 K": [0.39, 0.39, 0.42, null], "900 K": [0.41, 0.41, 0.43, null]}, "highest_power_factor_over_relaxation_time_1e10_W_per_m_K2_s": {"300 K": 2.5, "600 K": 7.1, "900 K": 13}, "doping_at_that_power_factor_per_cm3": {"300 K": 2e+19, "600 K": 7e+19, "900 K": 1e+20}, "seebeck_coefficient_at_that_power_factor_microvolt_per_K": {"300 K": -135, "600 K": -124, "900 K": -132}, "gap_of_these_bands_eV": 1.5}, "ground_state": {"method": "r²SCAN", "program": "dft", "energy_above_hull_meV_per_atom": 8, "magnetic_order": "none"}, "notes_on_the_results": {"notes": ["The bands are r²SCAN's, corrected by a fit to HSE06's own levels at 48 k-points. Near the edges the fit misses a point that is left out of it by about 9 meV, on average.", "The bands have a gap of 1.50 eV, against a gap of 0.93 eV in r²SCAN with spin–orbit coupling.", "Within 0.3 eV of their bottom, the conduction bands have minima at Γ (one valley). Near the valence band's top the fit misses one of HSE06's own levels by 30 meV.", "The undoped values hang on the gap, and the coefficient above all on the assumption that electrons and holes have the same relaxation time. At 900 K they hold only for a perfect crystal, since a real one's defects can outnumber so few carriers. At 900 K the coefficient can be tens of μV/K off, since the sums count no state over 18 kT from the Fermi level. At 300 and 600 K the gap is too wide for the sums to give them.", "A null Seebeck coefficient at one doping is where the Fermi level would lie over 0.5 eV beyond the gap, which wasn't calculated.", "The remaining notes are on the crystal's structure and ground state.", "At its size, the gap in r²SCAN is typically 20 to 40% too narrow, by our tests, and can be under half the real one."]}, "run_times": {"this_property": ["r²SCAN+SOC single point with band energies, 5 runs (24 atoms, 75 k-points): from 16 s (bands at 6 k-points) to 57 s (bands at 59 k-points) on 16 vCPUs (AMD EPYC), summing to 2.2 min.", "Gaussian-process model of a hybrid's correction to the bands, 4 runs: 1 to 3 s each on 4 vCPUs, summing to 8 s.", "HSE06+SOC single point with band energies, 7 runs (24 atoms, 18 k-points, bands at 6 k-points, light settings): 71 s to 1.9 min each on 32 vCPUs, summing to 11 min.", "BoltzTraP2, band interpolation and Boltzmann transport (24 atoms, 22 bands, 60 irreducible k-points): 6 s on 4 vCPUs (Intel Xeon).", "BoltzTraP2, band interpolation and search for valleys (24 atoms, 22 bands, 60 irreducible k-points): 2 s on 4 vCPUs (Intel Xeon).", "Together these used 6.6 vCPU-hours."]}}